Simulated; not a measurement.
{"formula": "Sc3IrO", "space_group": "R-3c", "property": "magnetic ground state among collinear orders", "method": {"name": "r²SCAN", "program": "dft", "known_error": "On metals with no moment on V to Ni or in an f shell in our tests, it told rightly whether a magnet has a net moment or is an antiferromagnet in 4 of 7, gave moments to 7 of 18 that have no magnetic order, and made weak magnets' moments several times too large. Its competing phases and elements may have used one too. Put on one zero, their energies agreed within 0.13 meV per atom in nine of ten, but about one magnetic run in fifty ended in another state."}, "notes": ["The moments are spins alone, and a site's is that within a sphere whose radius is about 0.4 of its atom's shortest bond.", "The values with spin–orbit coupling rest on a further run, with no atom moved and the spins started along c. All the others leave it out.", "The polarisation is averaged over about 0.1 eV.", "This is the lowest state found from seven collinear starts.", "r²SCAN can give a metal moments that are too large, or that the real one lacks, and can choose the wrong order."], "caution": "Some of these results are doubtful; see the notes after them.", "values": {"magnetic_order": "ferromagnetic", "kind_of_order_is_decided_in_this_method": false, "net_moment_μB_per_formula_unit": 0.56, "magnetisation_T": 0.081, "site_moments_μB": {"Sc": 0.07}, "spin_polarisation_at_fermi_level_percent": 1, "with_spin_orbit": {"net_spin_moment_μB_per_formula_unit": 0.55}, "without_it_on_the_same_k_points": {"net_spin_moment_μB_per_formula_unit": 0.67}}, "structure": {"cell": {"a": 6.12, "c": 14.881}, "sites": [["Sc", "18e", 0.4217, 0, 0.25], ["Ir", "6a", 0, 0, 0.25], ["O", "6b", 0, 0, 0]], "relaxed_in": "r²SCAN", "starting_structure": "a guess, made by putting other elements into another crystal's structure, and relaxing or resizing it with learned potentials"}, "ground_state": {"method": "r²SCAN", "program": "dft", "energy_above_hull_meV_per_atom": 18}, "notes_on_the_results": {"notes": ["Its moments are too faint for the states to be ranked, so the kind of order isn't decided.", "The crystal's relaxation began in space group C2/c with 10 atoms in the primitive cell, and ended within 0.03 Å of the higher symmetry of space group R-3c.", "The pairs that O bridges at over 140° are Sc–O–Sc at 4.42 Å (180°)."]}}